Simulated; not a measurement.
{"material": "Pm-3m Ca₃SnO(110) on Ibam Ba₂ZnSb₂(010)", "family": "junctions of semiconductors and insulators", "design": {"substrate": "Ba2ZnSb2", "film": "Ca3SnO", "fit": 1}, "method": "One abrupt interface between two stoichiometric slabs in vacuum, at 0 K, with the film strained to the substrate. Indices are on the axes of each space group's standard setting. Each crystal was relaxed beforehand in r²SCAN+rVV10 in VASP. The learned potential PET-MAD ranked its faces and endings, and with D3 chose the arrangement, and but for magnetic metals and some other magnets set the film's thinning and inner displacements and each slab's far face, which DFT holds as they are. r²SCAN+rVV10 in our DFT code (PAW, 480 eV, dipole correction) relaxed up to 6 Å on each side of the interface, and the same atoms of each slab alone, for up to three pairs of endings. The values are those of the pair with the highest work of separation less the cost of its two cuts, which is the potential's less what the bare slabs gain in DFT. Band edges are those of the unstrained bulk crystals in HSE06, plus any spin–orbit shift from r²SCAN in VASP, lined up by the atoms' potentials in each slab's middle, and followed to the interface along any field there.", "check_against_measurements": {"summary": "The valence offsets were compared with published measurements on 103 pairs, whatever face was measured, and the conduction offsets on 40, many of them derived from measured gaps. They were 0.91 and 0.93 eV off (root mean square). Half of the valence offsets were within 0.38 eV, but 19 missed by over 1 eV, and the worst by 3.9 eV. Sorted afterwards, those with a face that is said to be made neutral by a partly filled plane, or with a warning of a field, did no better than predicting no change, and those with a gap of over 6 eV were about 1.2 eV off. The work and the dipole are unchecked. About a fifth of the library was added after this comparison: most of its magnets, ordered alloys and semimetals, every crystal of over 24 atoms, and those with Pr, Nd or a noble gas.", "properties": {"valence offset": {"bar": "missed, with a mean error in a change of 0.92 eV, against a bar of 0.35 and 1.76 for predicting no change", "least_change_taken_as_resolved": "0.95 eV"}, "conduction offset": {"bar": "missed, with a mean error in a change of 0.70 eV, against a bar of 0.35 and 1.42 for predicting no change", "least_change_taken_as_resolved": "0.95 eV"}}}, "known_limit": "Our DFT code often warns that a k-mesh, which is shifted off Γ, lacks the crystal's symmetry. For 107 bulk crystals with that warning, the HSE06 gaps were within 0.1 eV of VASP's. Its effect on the slabs is untested.", "warnings": ["Nothing tests how far the two crystals would react in time, or whether this interface could be grown. Other faces, endings or oxygen contents can give very different values."], "caution": "Some of these results are doubtful; see the notes after them.", "substrate": {"formula": "Ba2ZnSb2", "space_group": "Ibam", "lattice_lengths_A": [7.205, 14.174, 6.968], "face": "(010)", "cells_in_the_ending": 1, "outer_planes_before_relaxing": "Ba₂, Sb₂ at 0.4 Å, Zn₂ at 1.9 Å", "on_the_relaxed_bare_face": "each element's outermost atom lies at a depth of 0.0 Å for Ba, 0.3 Å for Sb and 1.9 Å for Zn", "hse06_gap_eV": 0.62, "r2scan_rvv10_gap_without_spin_orbit_coupling_eV": 0.56, "spin_orbit_coupling_included": true, "bare_ionisation_energy_eV": 3.0, "bare_electron_affinity_eV": 2.38}, "film": {"formula": "Ca3SnO", "space_group": "Pm-3m", "lattice_lengths_A": [4.809, 4.809, 4.809], "face": "(110)", "cells_in_the_ending": 1, "outer_planes_before_relaxing": "Ca, CaSnO at 1.7 Å (the cut goes through a plane of Ca₂, and leaves it partly filled, with Ca)", "on_the_relaxed_bare_face": "each element's outermost atom lies at a depth of 0.0 Å for Ca, 1.3 Å for O and 1.4 Å for Sn", "note": "The lattice lengths are the unstrained crystal's, and the bare levels the strained film's.", "hse06_gap_eV": 0.24, "r2scan_rvv10_gap_without_spin_orbit_coupling_eV": 0.12, "spin_orbit_coupling_included": true, "bare_ionisation_energy_eV": 1.94, "bare_electron_affinity_eV": 1.7}, "fit": "3 cells of Ca₃SnO(110) on 2 of Ba₂ZnSb₂(010), with [1-10] along [001], in 100.4 Å² and 185 atoms; the film is strained by +2.5% and −0.1% in the plane and −0.3% along its normal", "values": {"valence_offset_eV": 0.9, "conduction_offset_eV": 0.53, "work_of_separation_J_per_m2": 0.51, "shortest_distance_across_A": 3.17, "interface_dipole_eV": -0.15, "alignment": "a broken gap (type III), with the lower conduction edge in Ba₂ZnSb₂ and the higher valence edge in Ca₃SnO"}, "standard_errors": {"valence_offset_eV": 0.2, "conduction_offset_eV": 0.2, "interface_dipole_eV": 0.2}, "definitions": {"valence_offset_eV": "The film's valence edge less the substrate's.", "conduction_offset_eV": "The film's conduction edge less the substrate's.", "work_of_separation_J_per_m2": "The energy to part the interface into two relaxed slabs, with the film still strained.", "shortest_distance_across_A": "The shortest distance between an atom of the substrate and one of the film.", "interface_dipole_eV": "How far joining raises the film's levels against the substrate's, from where a common vacuum level puts them.", "standard_errors": "Rough allowances for tied endings, a field in a slab, charge in r²SCAN's bands or a semimetal's gap on the k-mesh. They aren't statistical, and leave out the method's own error."}, "search": ["the learned potential PET-MAD, with D3's dispersion, relaxed 32 placings, and has a work of separation of 0.57 J/m² for this one", "Ba₂ZnSb₂ ends, before relaxing and in one cell of its face, in Ba₂, Sb₂ at 0.4 Å, Zn₂ at 1.9 Å", "Ca₃SnO ends, before relaxing and in one cell of its face, in Ca, CaSnO at 1.7 Å (the cut goes through a plane of Ca₂, and leaves it partly filled, with Ca)"], "other_endings": [], "bonding": "shortest distance across 3.17 Å (Ca–Sb, the film's atom first); contacts within 1.17 times their covalent radii and 0.7 Å of both atoms' shortest: Ca–Sb 4.0 per nm² at 3.17–3.46 Å, Ca–Ba 5.0 per nm² at 3.32–4.21 Å, Sn–Ba 1.0 per nm² at 3.71 Å", "structure": {"cell_A": [[6.968, 0.0, 0.0], [0.0, 14.409, 0.0], [0.0, 0.0, 64.0]], "symbols": "Ba Ba Sb Sb Zn Zn Sb Sb Ba Ba Ba Ba Sb Sb Zn Zn Sb Sb Ba Ba Ba Ba Sb Sb Zn Zn Sb Sb Ba Ba Ba Ba Sb Sb Zn Zn Sb Sb Ba Ba Ba Ba Sb Sb Zn Zn Sb Sb Ba Ba Ba Ba Sb Sb Zn Zn Sb Sb Ba Ba Ba Ba Sb Sb Zn Zn Sb Sb Ba Ba Ba Ba Sb Sb Zn Zn Sb Sb Ba Ba Ca Ca Sn O Ca Ca Ca Sn O Ca Ca Ca Sn O Ca Ca Ca Sn O Ca Ca Ca Sn O Ca Ca Ca Sn O Ca Ca Ca Sn O Ca Ca Ca Sn O Ca Ca Ca Sn O Ca Ca Ca Sn O Ca Ca Ca Sn O Ca Ca Ca Sn O Ca Ca Ca Sn O Ca Ca Ca Sn O Ca Ca Ca Sn O Ca Ca Ca Sn O Ca Ca Ca Sn O Ca Ca Ca Sn O Ca Ca Ca Sn O Ca Ca Ca Sn O Ca Ca Ca Sn O Ca", "substrate_atoms": 80, "positions_from_the_learned_potential_A": [[0.0, 5.69, 6.8], [3.49, 1.53, 6.81], [3.49, 5.1, 7.15], [0.0, 2.13, 7.15], [1.75, 3.61, 8.72], [5.23, 3.61, 8.72], [3.49, 2.13, 10.24], [0.01, 5.09, 10.24], [0.01, 1.45, 10.65], [3.49, 5.76, 10.65], [3.48, 2.14, 13.82], [0.0, 5.07, 13.82], [0.0, 1.48, 14.19], [3.48, 5.73, 14.19], [5.23, 0.0, 15.76], [1.74, 0.0, 15.76], [0.0, 5.73, 17.32], [3.48, 1.48, 17.32], [3.48, 5.07, 17.7], [6.97, 2.14, 17.7], [0.0, 5.74, 20.91], [3.48, 1.46, 20.91], [3.48, 5.08, 21.28], [0.0, 2.12, 21.28], [1.74, 3.6, 22.85], [5.23, 3.6, 22.85], [3.48, 2.12, 24.41], [0.0, 5.08, 24.41], [6.97, 1.46, 24.79], [3.48, 5.74, 24.79], [3.47, 2.14, 27.94], [0.0, 5.11, 27.94], [6.95, 1.47, 28.32], [3.46, 5.69, 28.48], [5.19, 0.03, 29.95], [1.79, 0.04, 29.91], [0.08, 5.95, 31.65], [3.45, 1.55, 31.49], [3.75, 5.28, 32.14], [6.93, 2.33, 31.52], [0.0, 12.89, 6.8], [3.49, 8.74, 6.81], [3.49, 12.3, 7.15], [0.0, 9.34, 7.15], [1.75, 10.82, 8.72], [5.23, 10.82, 8.72], [3.49, 9.33, 10.24], [0.01, 12.29, 10.24], [0.01, 8.66, 10.65], [3.49, 12.97, 10.65], [3.48, 9.34, 13.82], [0.0, 12.27, 13.82], [0.0, 8.68, 14.19], [3.48, 12.93, 14.19], [5.23, 7.2, 15.76], [1.74, 7.2, 15.76], [0.0, 12.93, 17.32], [3.48, 8.68, 17.32], [3.48, 12.27, 17.7], [6.97, 9.34, 17.7], [0.0, 12.95, 20.91], [3.48, 8.67, 20.91], [3.48, 12.29, 21.28], [0.0, 9.33, 21.28], [1.74, 10.81, 22.85], [5.23, 10.81, 22.85], [3.48, 9.33, 24.41], [0.0, 12.29, 24.41], [6.97, 8.67, 24.79], [3.48, 12.95, 24.79], [3.42, 9.39, 27.89], [0.0, 12.31, 27.97], [6.92, 8.68, 28.32], [3.5, 12.92, 28.39], [5.16, 7.24, 29.86], [1.75, 7.25, 29.93], [0.05, 13.04, 31.64], [3.39, 8.84, 31.35], [3.57, 12.31, 31.86], [6.72, 9.51, 31.57], [1.7, 0.07, 57.2], [6.5, 12.08, 55.88], [3.03, 12.08, 55.8], [6.8, 0.07, 55.85], [4.74, 0.07, 54.38], [1.27, 0.07, 54.03], [3.13, 12.08, 52.47], [6.52, 12.08, 52.46], [3.08, 0.07, 52.44], [1.34, 0.07, 50.79], [4.83, 0.07, 50.79], [6.57, 12.07, 49.1], [3.09, 12.07, 49.1], [6.57, 0.07, 49.1], [4.83, 0.07, 47.4], [1.34, 0.07, 47.4], [3.09, 12.07, 45.71], [6.57, 12.07, 45.71], [3.09, 0.07, 45.71], [1.34, 0.07, 44.01], [4.83, 0.07, 44.01], [6.57, 12.07, 42.32], [3.09, 12.07, 42.32], [6.57, 0.07, 42.32], [4.83, 0.07, 40.62], [1.34, 0.07, 40.62], [3.13, 12.07, 38.92], [6.55, 12.07, 38.94], [3.09, 0.05, 38.97], [1.3, 14.41, 37.32], [4.8, 14.39, 36.99], [6.6, 12.06, 35.17], [3.11, 12.09, 35.52], [6.77, 0.1, 35.61], [1.67, 0.18, 34.08], [1.7, 4.87, 57.2], [6.5, 2.47, 55.88], [3.03, 2.47, 55.8], [6.8, 4.87, 55.85], [4.74, 4.87, 54.38], [1.27, 4.87, 54.03], [3.13, 2.47, 52.47], [6.52, 2.47, 52.46], [3.08, 4.87, 52.44], [1.34, 4.87, 50.79], [4.83, 4.87, 50.79], [6.57, 2.47, 49.1], [3.09, 2.47, 49.1], [6.57, 4.87, 49.1], [4.83, 4.87, 47.4], [1.34, 4.87, 47.4], [3.09, 2.47, 45.71], [6.57, 2.47, 45.71], [3.09, 4.87, 45.71], [1.34, 4.87, 44.01], [4.83, 4.87, 44.01], [6.57, 2.47, 42.32], [3.09, 2.47, 42.32], [6.57, 4.87, 42.32], [4.83, 4.87, 40.62], [1.34, 4.87, 40.62], [3.12, 2.45, 38.91], [6.52, 2.45, 39.0], [3.07, 4.87, 39.03], [1.24, 4.92, 37.45], [4.73, 4.87, 37.1], [6.47, 2.42, 35.72], [2.99, 2.57, 35.6], [6.63, 4.87, 35.77], [1.29, 4.89, 34.35], [1.7, 9.68, 57.2], [6.5, 7.27, 55.88], [3.03, 7.27, 55.8], [6.8, 9.67, 55.85], [4.74, 9.67, 54.38], [1.27, 9.67, 54.03], [3.13, 7.27, 52.47], [6.52, 7.27, 52.46], [3.08, 9.67, 52.44], [1.34, 9.67, 50.79], [4.83, 9.67, 50.79], [6.57, 7.27, 49.1], [3.09, 7.27, 49.1], [6.57, 9.67, 49.1], [4.83, 9.67, 47.4], [1.34, 9.67, 47.4], [3.09, 7.27, 45.71], [6.57, 7.27, 45.71], [3.09, 9.67, 45.71], [1.34, 9.67, 44.01], [4.83, 9.67, 44.01], [6.57, 7.27, 42.32], [3.09, 7.27, 42.32], [6.57, 9.67, 42.32], [4.83, 9.67, 40.62], [1.34, 9.67, 40.62], [3.14, 7.29, 38.94], [6.53, 7.3, 38.98], [3.09, 9.69, 38.95], [1.27, 9.68, 37.29], [4.79, 9.72, 37.04], [6.41, 7.32, 35.4], [3.08, 7.12, 35.69], [6.87, 9.63, 35.39], [2.05, 9.47, 34.21]], "relaxed_positions_A": [[0.0, 5.69, 6.8], [3.49, 1.53, 6.81], [3.49, 5.1, 7.15], [0.0, 2.13, 7.15], [1.75, 3.61, 8.72], [5.23, 3.61, 8.72], [3.49, 2.13, 10.24], [0.01, 5.09, 10.24], [0.01, 1.45, 10.65], [3.49, 5.76, 10.65], [3.48, 2.14, 13.82], [0.0, 5.07, 13.82], [0.0, 1.48, 14.19], [3.48, 5.73, 14.19], [5.23, 0.0, 15.76], [1.74, 0.0, 15.76], [0.0, 5.73, 17.32], [3.48, 1.48, 17.32], [3.48, 5.07, 17.7], [6.97, 2.14, 17.7], [0.0, 5.74, 20.91], [3.48, 1.46, 20.91], [3.48, 5.08, 21.28], [0.0, 2.12, 21.28], [1.74, 3.6, 22.85], [5.23, 3.6, 22.85], [3.48, 2.12, 24.41], [0.0, 5.08, 24.41], [6.97, 1.46, 24.79], [3.48, 5.74, 24.79], [3.46, 2.16, 27.99], [-0.02, 5.13, 27.99], [6.93, 1.49, 28.31], [3.46, 5.7, 28.44], [5.15, 0.02, 29.92], [1.78, 0.02, 29.91], [0.06, 5.87, 31.6], [3.43, 1.52, 31.49], [3.74, 5.33, 32.16], [6.87, 2.24, 31.58], [0.0, 12.89, 6.8], [3.49, 8.74, 6.81], [3.49, 12.3, 7.15], [0.0, 9.34, 7.15], [1.75, 10.82, 8.72], [5.23, 10.82, 8.72], [3.49, 9.33, 10.24], [0.01, 12.29, 10.24], [0.01, 8.66, 10.65], [3.49, 12.97, 10.65], [3.48, 9.34, 13.82], [0.0, 12.27, 13.82], [0.0, 8.68, 14.19], [3.48, 12.93, 14.19], [5.23, 7.2, 15.76], [1.74, 7.2, 15.76], [0.0, 12.93, 17.32], [3.48, 8.68, 17.32], [3.48, 12.27, 17.7], [6.97, 9.34, 17.7], [0.0, 12.95, 20.91], [3.48, 8.67, 20.91], [3.48, 12.29, 21.28], [0.0, 9.33, 21.28], [1.74, 10.81, 22.85], [5.23, 10.81, 22.85], [3.48, 9.33, 24.41], [0.0, 12.29, 24.41], [6.97, 8.67, 24.79], [3.48, 12.95, 24.79], [3.44, 9.38, 27.91], [-0.02, 12.33, 28.01], [6.92, 8.7, 28.34], [3.47, 12.92, 28.33], [5.14, 7.25, 29.87], [1.76, 7.25, 29.94], [0.02, 13.03, 31.6], [3.38, 8.86, 31.36], [3.55, 12.34, 31.87], [6.73, 9.43, 31.66], [1.7, 0.06, 57.24], [6.51, 12.06, 55.92], [3.03, 12.07, 55.84], [6.81, 0.06, 55.89], [4.75, 0.05, 54.42], [1.27, 0.06, 54.07], [3.13, 12.06, 52.51], [6.52, 12.06, 52.5], [3.09, 0.05, 52.48], [1.35, 0.05, 50.83], [4.83, 0.06, 50.83], [6.58, 12.06, 49.14], [3.09, 12.06, 49.14], [6.57, 0.05, 49.14], [4.83, 0.05, 47.44], [1.35, 0.06, 47.44], [3.09, 12.06, 45.75], [6.58, 12.06, 45.75], [3.09, 0.05, 45.75], [1.35, 0.05, 44.05], [4.83, 0.06, 44.05], [6.58, 12.06, 42.36], [3.09, 12.06, 42.36], [6.57, 0.05, 42.36], [4.83, 0.05, 40.66], [1.35, 0.06, 40.66], [3.13, 12.06, 38.98], [6.55, 12.05, 38.93], [3.09, 0.04, 38.99], [1.32, 14.41, 37.37], [4.84, 14.39, 37.05], [6.62, 12.04, 35.28], [3.14, 12.09, 35.55], [6.83, 0.08, 35.65], [1.69, 0.16, 34.15], [1.7, 4.86, 57.24], [6.51, 2.46, 55.92], [3.03, 2.46, 55.84], [6.81, 4.86, 55.89], [4.75, 4.86, 54.42], [1.27, 4.86, 54.07], [3.13, 2.46, 52.51], [6.52, 2.46, 52.5], [3.09, 4.86, 52.48], [1.35, 4.86, 50.83], [4.83, 4.86, 50.83], [6.58, 2.46, 49.14], [3.09, 2.46, 49.14], [6.57, 4.86, 49.14], [4.83, 4.86, 47.44], [1.35, 4.86, 47.44], [3.09, 2.46, 45.75], [6.58, 2.46, 45.75], [3.09, 4.86, 45.75], [1.35, 4.86, 44.05], [4.83, 4.86, 44.05], [6.58, 2.46, 42.36], [3.09, 2.46, 42.36], [6.57, 4.86, 42.36], [4.83, 4.86, 40.66], [1.35, 4.86, 40.66], [3.12, 2.44, 38.97], [6.53, 2.43, 39.0], [3.08, 4.85, 39.06], [1.27, 4.9, 37.49], [4.77, 4.87, 37.16], [6.49, 2.43, 35.77], [3.0, 2.57, 35.63], [6.67, 4.86, 35.81], [1.29, 4.89, 34.36], [1.7, 9.66, 57.24], [6.51, 7.26, 55.92], [3.03, 7.26, 55.84], [6.81, 9.66, 55.89], [4.75, 9.66, 54.42], [1.27, 9.66, 54.07], [3.13, 7.26, 52.51], [6.52, 7.26, 52.5], [3.09, 9.66, 52.48], [1.35, 9.66, 50.83], [4.83, 9.66, 50.83], [6.58, 7.26, 49.14], [3.09, 7.26, 49.14], [6.57, 9.66, 49.14], [4.83, 9.66, 47.44], [1.35, 9.66, 47.44], [3.09, 7.26, 45.75], [6.58, 7.26, 45.75], [3.09, 9.66, 45.75], [1.35, 9.66, 44.05], [4.83, 9.66, 44.05], [6.58, 7.26, 42.36], [3.09, 7.26, 42.36], [6.57, 9.66, 42.36], [4.83, 9.66, 40.66], [1.35, 9.66, 40.66], [3.13, 7.27, 38.99], [6.54, 7.3, 38.97], [3.1, 9.68, 38.96], [1.29, 9.67, 37.34], [4.77, 9.71, 37.13], [6.46, 7.32, 35.53], [3.08, 7.1, 35.73], [6.97, 9.63, 35.4], [2.11, 9.48, 34.27]], "largest_force_eV_per_A": 0.025}, "notes_on_the_results": {"warnings": ["Ca₃SnO's bare levels, and so the dipole, are those of its partly filled plane, and may be far from a real surface's. So may the line-up, where the crystals hardly bond.", "r²SCAN all but closes Ca₃SnO's gap, so its edges are less sure.", "In r²SCAN's narrower gaps the two crystals' bands overlap, so charge that passes between them may make the offsets too small."]}, "run_times": ["structure search with the learned potential PET-MAD and D3 (185 atoms): 351 s on 16 vCPUs (AMD EPYC).", "r²SCAN+rVV10 potentials and edges of a bulk crystal in our DFT code, 2 runs (5 to 10 atoms): 4 to 10 s each on 16 vCPUs (AMD EPYC).", "HSE06 band edges of a bulk crystal in our DFT code, 2 runs (5 to 10 atoms): 8 to 20 s each on 16 vCPUs (AMD EPYC).", "r²SCAN+rVV10 relaxation of a slab in our DFT code, 2 runs (80 to 185 atoms): 74 to 1,631 s each on 16 vCPUs (AMD EPYC, Intel Xeon).", "r²SCAN+rVV10 single point of a slab in our DFT code (185 atoms): 433 s on 60 vCPUs (AMD EPYC).", "r²SCAN+rVV10 single point of a slab in our DFT code (80 atoms): 62 s on 16 vCPUs (AMD EPYC).", "r²SCAN+rVV10 relaxation of a slab in our DFT code (105 atoms): 496 s on 16 vCPUs (Intel Xeon).", "r²SCAN+rVV10 single point of a slab in our DFT code (105 atoms): 331 s on 16 vCPUs (AMD EPYC)."]}